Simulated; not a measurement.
{"material": "P-6m2 WN(10-10) on I4₁/amd TaBO₄(110)", "family": "metals on semiconductors and insulators", "design": {"substrate": "TaBO4", "film": "WN", "fit": 1}, "method": "One abrupt interface between two stoichiometric slabs in vacuum, at 0 K, with the film strained to the substrate. Indices are on the axes of each space group's standard setting. Each crystal was relaxed beforehand in r²SCAN+rVV10 in VASP. The learned potential PET-MAD ranked its faces and endings, and with D3 chose the arrangement, and but for magnetic metals and some other magnets set the film's thinning and inner displacements and each slab's far face, which DFT holds as they are. r²SCAN+rVV10 in our DFT code (PAW, 480 eV, dipole correction) relaxed up to 6 Å on each side of the interface, and the same atoms of each slab alone, for up to three pairs of endings. The values are those of the pair with the highest work of separation less the cost of its two cuts, which is the potential's less what the bare slabs gain in DFT. Band edges are those of the unstrained bulk crystals in HSE06, plus any spin–orbit shift from r²SCAN in VASP, lined up by the atoms' potentials in each slab's middle, and followed to the interface along any field there.", "check_against_measurements": {"summary": "The barriers were compared with published measurements on 249 pairs, whatever face was measured and with a pair's two barriers related by its measured gap, and were 0.45 eV off for electrons and 0.53 for holes (root mean square), with the largest misses on wide gaps. Their differences between two substrates under one metal beat predicting none, though for electrons only narrowly without the gaps of over 5 eV, but those between two metals on one substrate didn't: they were 0.44 eV off against 0.38, though 70% of those measured at 0.2 eV or more had the right sign. The works were compared with those of 62 pairs, mostly from liquid drops on ceramics or glass and then raised by 28% (the median by which the solid metals' calculated surface energies exceed their liquids' measured surface tensions), and were 0.76 J/m² too high on average, most of all on nitrides, SiC and diamond, and their differences were worse than predicting none (1.04 against 0.54 J/m²). The dipole is unchecked. Where two metals' barriers were calculated to differ by 0.65 eV or more, the measured difference was typically a third of that, so a ranking of metals is the calculation's, and may not hold in real contacts. The 25 electron barriers that were calculated at 0.6 eV or less, with 1.5 eV or more for holes, were 0.5 eV too low on average. About a fifth of the library was added after this comparison: most of its magnets, ordered alloys and semimetals, every crystal of over 24 atoms, and those with Pr, Nd or a noble gas. Eleven electron barriers with those metals, seven of them Cr's, were then 0.77 eV off, or 0.43 without Cr on BN, which was 2.2 eV too low. Three more were stopped unfinished.", "properties": {"electron barrier": {"bar": "missed, with an error in a change of substrate of 0.63 eV, against a bar of 0.40 and 1.31 for predicting no change", "least_change_taken_as_resolved": "0.65 eV"}, "hole barrier": {"bar": "missed, with an error in a change of substrate of 0.80 eV, against a bar of 0.40 and 1.71 for predicting no change", "least_change_taken_as_resolved": "0.8 eV"}}, "failed": {"a barrier's change between two metals on one substrate": "an error of 0.44 eV, against a bar of 0.40 and 0.38 for predicting no change", "work of separation": "an error in a change of 1.04 J/m², against a bar of 0.45 and 0.54 for predicting no change"}}, "known_limit": "Against measurements of liquid metals on crystals with a gap, this method's works of separation did worse than predicting no change. They are those of ideal, clean faces, and can be many times the measured ones, above all on diamond, SiC and nitrides.", "warnings": ["Nothing tests how far the two crystals would react in time, or whether this interface could be grown. Other faces, endings or oxygen contents can give very different values."], "substrate": {"formula": "TaBO4", "space_group": "I4_1/amd", "lattice_lengths_A": [6.203, 6.203, 5.486], "face": "(110)", "cells_in_the_ending": 1, "outer_planes_before_relaxing": "O₂, TaB at 0.8 Å, O₂ at 1.6 Å, O₂ at 2.2 Å", "on_the_relaxed_bare_face": "each element's outermost atom lies at a depth of 0.0 Å for O, 0.7 Å for B and 1.3 Å for Ta", "hse06_gap_eV": 5.29, "r2scan_rvv10_gap_without_spin_orbit_coupling_eV": 4.11, "spin_orbit_coupling_included": true, "bare_ionisation_energy_eV": 9.31, "bare_electron_affinity_eV": 4.02}, "film": {"formula": "WN", "space_group": "P-6m2", "lattice_lengths_A": [2.845, 2.845, 2.888], "face": "(10-10)", "cells_in_the_ending": 1, "outer_planes_before_relaxing": "N, W at 0.8 Å, N at 2.5 Å", "on_the_relaxed_bare_face": "each element's outermost atom lies at a depth of 0.0 Å for N and 0.7 Å for W", "note": "The lattice lengths are the unstrained crystal's, and the bare levels the strained film's.", "bare_work_function_eV": 5.2}, "fit": "6 cells of WN(10-10) on 2 of TaBO₄(110), with [1-210] along [001], in 48.1 Å² and 156 atoms; the film is strained by +1.3% and −3.6% in the plane and +1.0% along its normal", "values": {"electron_barrier_eV": 1.09, "hole_barrier_eV": 4.2, "work_of_separation_J_per_m2": 0.39, "shortest_distance_across_A": 2.82, "interface_dipole_eV": 0.09}, "standard_errors": {}, "definitions": {"electron_barrier_eV": "The substrate's conduction edge less the Fermi level.", "hole_barrier_eV": "The Fermi level less the substrate's valence edge.", "work_of_separation_J_per_m2": "The energy to part the interface into two relaxed slabs, with the film still strained.", "shortest_distance_across_A": "The shortest distance between an atom of the substrate and one of the film.", "interface_dipole_eV": "How far joining raises the film's levels against the substrate's, from where a common vacuum level puts them."}, "search": ["the learned potential PET-MAD, with D3's dispersion, relaxed 32 placings, and has a work of separation of 0.18 J/m² for this one", "TaBO₄ ends, before relaxing and in one cell of its face, in O₂, TaB at 0.8 Å, O₂ at 1.6 Å, O₂ at 2.2 Å", "WN ends, before relaxing and in one cell of its face, in N, W at 0.8 Å, N at 2.5 Å"], "other_endings": [], "bonding": "shortest distance across 2.82 Å (N–O, the film's atom first); contacts within 1.17 times their covalent radii and 0.7 Å of both atoms' shortest: none", "structure": {"cell_A": [[2.909, 4.652, 0.0], [-7.438, 4.652, 0.0], [0.0, 0.0, 44.8]], "symbols": "O O Ta B O O O O Ta B O O O O Ta B O O O O Ta B O O O O Ta B O O O O Ta B O O O O Ta B O O O O Ta B O O O O Ta B O O O O Ta B O O O O Ta B O O O O Ta B O O O O Ta B O O O O Ta B O O O O Ta B O O O O Ta B O O W N W N W N W N W N W N W N W N W N W N W N W N W N W N W N W N W N W N W N W N W N W N W N W N W N W N W N W N W N W N", "substrate_atoms": 96, "positions_from_the_learned_potential_A": [[-3.54, 5.69, 7.28], [-0.97, 3.6, 7.27], [-4.85, 4.65, 8.27], [-1.13, 2.32, 8.01], [-4.64, 6.7, 8.9], [0.1, 2.61, 8.91], [-6.25, 5.03, 9.61], [1.72, 4.28, 9.62], [1.46, 2.33, 10.36], [-0.0, 0.0, 10.4], [-0.15, 1.22, 11.17], [-4.38, 8.08, 11.17], [0.47, 3.43, 11.78], [-5.0, 5.88, 11.78], [-1.13, 2.33, 12.57], [-4.85, 4.65, 12.57], [-0.85, 4.25, 13.35], [-3.68, 5.05, 13.35], [-4.81, 7.38, 13.97], [0.28, 1.93, 13.97], [0.0, 0.0, 14.76], [1.45, 2.33, 14.76], [1.3, 3.56, 15.54], [-5.83, 5.75, 15.54], [-3.24, 5.75, 16.17], [-1.29, 3.56, 16.17], [-4.85, 4.65, 16.95], [-1.13, 2.33, 16.95], [-4.57, 6.58, 17.74], [0.04, 2.72, 17.74], [-6.26, 5.05, 18.36], [1.73, 4.25, 18.36], [1.45, 2.33, 19.15], [0.0, 0.0, 19.15], [-0.15, 1.22, 19.94], [-4.38, 8.08, 19.94], [0.48, 3.43, 20.56], [-5.0, 5.87, 20.55], [-1.13, 2.33, 21.34], [-4.85, 4.65, 21.31], [-0.87, 4.28, 22.11], [-3.66, 5.02, 22.11], [-4.75, 7.25, 22.81], [0.22, 2.05, 22.83], [-7.43, 4.65, 23.44], [-5.98, 6.97, 23.7], [1.62, 3.6, 24.43], [-6.14, 5.69, 24.45], [-1.28, 1.04, 7.28], [-3.23, 8.25, 7.27], [0.32, 4.65, 8.27], [-3.4, 6.98, 8.01], [-2.37, 2.05, 8.9], [-2.17, 7.26, 8.91], [-1.08, 5.03, 9.61], [-3.46, 4.28, 9.62], [-3.72, 2.33, 10.36], [-2.27, 4.65, 10.4], [-2.41, 5.88, 11.17], [-2.11, 3.43, 11.17], [-4.7, 3.43, 11.78], [0.17, 5.88, 11.78], [-3.4, 6.98, 12.57], [0.32, 4.65, 12.57], [-6.03, 4.25, 13.35], [1.5, 5.05, 13.35], [-2.54, 2.72, 13.97], [-1.98, 6.58, 13.97], [-2.26, 4.65, 14.76], [-0.81, 6.98, 14.76], [-3.88, 3.56, 15.54], [-0.65, 5.75, 15.54], [-0.98, 1.09, 16.17], [-3.55, 8.21, 16.17], [0.32, 4.65, 16.95], [-3.4, 6.98, 16.95], [-2.31, 1.93, 17.74], [-2.22, 7.38, 17.74], [-1.09, 5.05, 18.36], [-3.44, 4.25, 18.36], [-0.81, 6.98, 19.15], [-2.26, 4.65, 19.15], [-2.42, 5.88, 19.94], [-2.11, 3.43, 19.94], [-4.7, 3.43, 20.55], [0.17, 5.88, 20.55], [-3.4, 6.98, 21.34], [0.32, 4.65, 21.31], [-6.04, 4.28, 22.11], [1.51, 5.03, 22.12], [-2.49, 2.61, 22.82], [-2.05, 6.7, 22.82], [-2.26, 4.65, 23.44], [-3.72, 2.33, 23.69], [-3.57, 3.62, 24.44], [-0.95, 5.7, 24.42], [-4.79, 7.87, 37.53], [-5.73, 3.61, 36.79], [-6.97, 4.38, 35.13], [-5.01, 4.77, 34.27], [-4.79, 7.88, 32.64], [-5.74, 3.61, 31.8], [-6.98, 4.39, 30.14], [-5.01, 4.78, 29.34], [-4.79, 7.88, 27.68], [-5.74, 3.61, 26.98], [-2.31, 6.32, 37.53], [-3.25, 2.06, 36.79], [-4.49, 2.83, 35.13], [-2.53, 3.22, 34.27], [-2.31, 6.33, 32.64], [-3.26, 2.06, 31.8], [-4.5, 2.84, 30.14], [-2.53, 3.22, 29.36], [-2.31, 6.33, 27.69], [-3.25, 2.06, 27.01], [0.17, 4.77, 37.53], [-0.78, 0.51, 36.79], [-2.01, 1.28, 35.13], [-0.05, 1.67, 34.27], [0.17, 4.78, 32.64], [-0.78, 0.51, 31.8], [-2.02, 1.29, 30.15], [-0.05, 1.68, 29.35], [0.17, 4.77, 27.68], [-0.78, 0.51, 26.99], [-6.25, 5.55, 37.53], [-4.28, 5.93, 36.79], [-5.52, 6.71, 35.13], [-3.55, 7.1, 34.27], [-6.25, 5.55, 32.64], [-4.28, 5.94, 31.8], [-5.52, 6.71, 30.14], [-3.56, 7.1, 29.35], [-6.24, 5.55, 27.67], [-4.27, 5.94, 26.98], [-3.77, 4.0, 37.53], [-1.8, 4.38, 36.79], [-3.04, 5.16, 35.13], [-1.07, 5.55, 34.27], [-3.77, 4.0, 32.64], [-1.8, 4.39, 31.8], [-3.05, 5.16, 30.14], [-1.08, 5.55, 29.36], [-3.77, 4.0, 27.67], [-1.8, 4.38, 26.99], [-1.29, 2.45, 37.53], [0.68, 2.83, 36.79], [-0.56, 3.61, 35.13], [1.41, 4.0, 34.27], [-1.29, 2.45, 32.64], [0.68, 2.84, 31.8], [-0.57, 3.61, 30.15], [1.4, 4.0, 29.35], [-1.29, 2.45, 27.7], [0.67, 2.84, 27.01]], "relaxed_positions_A": [[-3.54, 5.69, 7.28], [-0.97, 3.6, 7.27], [-4.85, 4.65, 8.27], [-1.13, 2.32, 8.01], [-4.64, 6.7, 8.9], [0.1, 2.61, 8.91], [-6.25, 5.03, 9.61], [1.72, 4.28, 9.62], [1.46, 2.33, 10.36], [-0.0, 0.0, 10.4], [-0.15, 1.22, 11.17], [-4.38, 8.08, 11.17], [0.47, 3.43, 11.78], [-5.0, 5.88, 11.78], [-1.13, 2.33, 12.57], [-4.85, 4.65, 12.57], [-0.85, 4.25, 13.35], [-3.68, 5.05, 13.35], [-4.81, 7.38, 13.97], [0.28, 1.93, 13.97], [0.0, 0.0, 14.76], [1.45, 2.33, 14.76], [1.3, 3.56, 15.54], [-5.83, 5.75, 15.54], [-3.24, 5.75, 16.17], [-1.29, 3.56, 16.17], [-4.85, 4.65, 16.95], [-1.13, 2.33, 16.95], [-4.57, 6.58, 17.74], [0.04, 2.72, 17.74], [-6.26, 5.05, 18.36], [1.73, 4.25, 18.36], [1.45, 2.33, 19.15], [0.0, 0.0, 19.15], [-0.15, 1.23, 19.93], [-4.38, 8.08, 19.93], [0.48, 3.43, 20.55], [-5.0, 5.88, 20.55], [-1.13, 2.33, 21.35], [-4.85, 4.65, 21.32], [-0.87, 4.27, 22.1], [-3.66, 5.04, 22.1], [-4.74, 7.27, 22.81], [0.22, 2.03, 22.81], [-7.44, 4.65, 23.46], [-5.99, 6.97, 23.69], [1.58, 3.61, 24.4], [-6.12, 5.69, 24.43], [-1.28, 1.04, 7.28], [-3.23, 8.25, 7.27], [0.32, 4.65, 8.27], [-3.4, 6.98, 8.01], [-2.37, 2.05, 8.9], [-2.17, 7.26, 8.91], [-1.08, 5.03, 9.61], [-3.46, 4.28, 9.62], [-3.72, 2.33, 10.36], [-2.27, 4.65, 10.4], [-2.41, 5.88, 11.17], [-2.11, 3.43, 11.17], [-4.7, 3.43, 11.78], [0.17, 5.88, 11.78], [-3.4, 6.98, 12.57], [0.32, 4.65, 12.57], [-6.03, 4.25, 13.35], [1.5, 5.05, 13.35], [-2.54, 2.72, 13.97], [-1.98, 6.58, 13.97], [-2.26, 4.65, 14.76], [-0.81, 6.98, 14.76], [-3.88, 3.56, 15.54], [-0.65, 5.75, 15.54], [-0.98, 1.09, 16.17], [-3.55, 8.21, 16.17], [0.32, 4.65, 16.95], [-3.4, 6.98, 16.95], [-2.31, 1.93, 17.74], [-2.22, 7.38, 17.74], [-1.09, 5.05, 18.36], [-3.44, 4.25, 18.36], [-0.81, 6.98, 19.15], [-2.26, 4.65, 19.15], [-2.42, 5.88, 19.93], [-2.11, 3.42, 19.93], [-4.7, 3.43, 20.55], [0.17, 5.88, 20.55], [-3.4, 6.98, 21.35], [0.32, 4.65, 21.32], [-6.04, 4.27, 22.11], [1.51, 5.04, 22.11], [-2.48, 2.63, 22.81], [-2.05, 6.69, 22.81], [-2.26, 4.66, 23.46], [-3.71, 2.33, 23.69], [-3.6, 3.62, 24.42], [-0.92, 5.69, 24.39], [-4.8, 7.87, 37.48], [-5.74, 3.6, 36.75], [-6.97, 4.38, 35.09], [-5.01, 4.77, 34.23], [-4.8, 7.87, 32.6], [-5.74, 3.6, 31.76], [-6.98, 4.38, 30.11], [-5.01, 4.77, 29.32], [-4.8, 7.87, 27.65], [-5.74, 3.6, 26.92], [-2.32, 6.32, 37.48], [-3.26, 2.05, 36.75], [-4.49, 2.83, 35.09], [-2.53, 3.22, 34.23], [-2.32, 6.32, 32.6], [-3.26, 2.05, 31.76], [-4.5, 2.83, 30.11], [-2.54, 3.22, 29.33], [-2.31, 6.32, 27.66], [-3.25, 2.05, 26.96], [0.16, 4.77, 37.48], [-0.78, 0.5, 36.75], [-2.01, 1.28, 35.09], [-0.05, 1.67, 34.23], [0.16, 4.77, 32.6], [-0.78, 0.5, 31.76], [-2.02, 1.28, 30.11], [-0.04, 1.66, 29.33], [0.17, 4.77, 27.66], [-0.78, 0.51, 26.92], [-6.25, 5.54, 37.48], [-4.28, 5.93, 36.75], [-5.52, 6.7, 35.09], [-3.55, 7.09, 34.23], [-6.25, 5.55, 32.6], [-4.28, 5.93, 31.76], [-5.52, 6.71, 30.1], [-3.56, 7.1, 29.33], [-6.25, 5.55, 27.64], [-4.27, 5.93, 26.92], [-3.77, 3.99, 37.48], [-1.8, 4.38, 36.75], [-3.04, 5.15, 35.09], [-1.08, 5.54, 34.23], [-3.77, 3.99, 32.6], [-1.8, 4.38, 31.76], [-3.04, 5.16, 30.11], [-1.08, 5.54, 29.33], [-3.78, 3.99, 27.65], [-1.8, 4.38, 26.92], [-1.29, 2.44, 37.48], [0.68, 2.83, 36.75], [-0.56, 3.6, 35.09], [1.4, 3.99, 34.23], [-1.29, 2.44, 32.6], [0.67, 2.83, 31.76], [-0.56, 3.6, 30.11], [1.4, 3.99, 29.33], [-1.29, 2.44, 27.67], [0.66, 2.83, 26.95]], "largest_force_eV_per_A": 0.023}, "run_times": ["structure search with the learned potential PET-MAD and D3 (156 atoms): 317 s on 16 vCPUs (AMD EPYC).", "r²SCAN+rVV10 potentials and edges of a bulk crystal in our DFT code (12 atoms): 7 s on 16 vCPUs (AMD EPYC).", "HSE06 band edges of a bulk crystal in our DFT code (12 atoms): 8 s on 16 vCPUs (AMD EPYC).", "r²SCAN+rVV10 relaxation of a slab in our DFT code, 3 runs (60 to 156 atoms): 61 to 336 s each on 16 vCPUs (Intel Xeon).", "r²SCAN+rVV10 single point of a slab in our DFT code, 3 runs (60 to 156 atoms): 73 to 381 s each on 16 vCPUs (Intel Xeon)."]}